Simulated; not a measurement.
{"material": "P-4m2 Ga₂AsP(100) [zincblende (110)] on I4₁/amd ThCl₄(100)", "family": "junctions of semiconductors and insulators", "design": {"substrate": "ThCl4", "film": "Ga2AsP", "fit": 1}, "method": "One abrupt interface between two stoichiometric slabs in vacuum, at 0 K, with the film strained to the substrate. Indices are on the axes of each space group's standard setting. Each crystal was relaxed beforehand in r²SCAN+rVV10 in VASP. The learned potential PET-MAD ranked its faces and endings, and with D3 chose the arrangement, and but for magnetic metals and some other magnets set the film's thinning and inner displacements and each slab's far face, which DFT holds as they are. r²SCAN+rVV10 in our DFT code (PAW, 480 eV, dipole correction) relaxed up to 6 Å on each side of the interface, and the same atoms of each slab alone, for up to three pairs of endings. The values are those of the pair with the highest work of separation less the cost of its two cuts, which is the potential's less what the bare slabs gain in DFT. Band edges are those of the unstrained bulk crystals in HSE06, plus any spin–orbit shift from r²SCAN in VASP, lined up by the atoms' potentials in each slab's middle, and followed to the interface along any field there.", "check_against_measurements": {"summary": "The valence offsets were compared with published measurements on 103 pairs, whatever face was measured, and the conduction offsets on 40, many of them derived from measured gaps. They were 0.91 and 0.93 eV off (root mean square). Half of the valence offsets were within 0.38 eV, but 19 missed by over 1 eV, and the worst by 3.9 eV. Sorted afterwards, those with a face that is said to be made neutral by a partly filled plane, or with a warning of a field, did no better than predicting no change, and those with a gap of over 6 eV were about 1.2 eV off. The work and the dipole are unchecked. About a fifth of the library was added after this comparison: most of its magnets, ordered alloys and semimetals, every crystal of over 24 atoms, and those with Pr, Nd or a noble gas.", "properties": {"valence offset": {"bar": "missed, with a mean error in a change of 0.92 eV, against a bar of 0.35 and 1.76 for predicting no change", "least_change_taken_as_resolved": "0.95 eV"}, "conduction offset": {"bar": "missed, with a mean error in a change of 0.70 eV, against a bar of 0.35 and 1.42 for predicting no change", "least_change_taken_as_resolved": "0.95 eV"}}}, "warnings": ["Under this face, Ga₂AsP's ordered cell has planes with unlike shares of As and P, where a random alloy's are alike. So its bare levels and the values belong to this ordering and ending, and needn't be the alloy's.", "Ga₂AsP is a small ordered cell, which stands for a crystal whose mixed atoms are usually disordered. Its gap and band edges may differ from a random one's by a few tenths of an eV.", "Nothing tests how far the two crystals would react in time, or whether this interface could be grown. Other faces, endings or oxygen contents can give very different values."], "caution": "Some of these results are doubtful; see the notes after them.", "substrate": {"formula": "ThCl4", "space_group": "I4_1/amd", "lattice_lengths_A": [8.504, 8.504, 7.486], "face": "(100)", "cells_in_the_ending": 1, "outer_planes_before_relaxing": "Cl₂, Th₂Cl₄ at 2.7 Å", "on_the_relaxed_bare_face": "each element's outermost atom lies at a depth of 0.0 Å for Cl and 2.5 Å for Th", "hse06_gap_eV": 5.08, "r2scan_rvv10_gap_without_spin_orbit_coupling_eV": 4.2, "spin_orbit_coupling_included": true, "bare_ionisation_energy_eV": 9.07, "bare_electron_affinity_eV": 4.0}, "film": {"formula": "Ga2AsP", "space_group": "P-4m2", "lattice_lengths_A": [3.912, 3.912, 5.561], "face": "(100)", "cells_in_the_ending": 1, "outer_planes_before_relaxing": "GaP, GaAs at 2.0 Å", "on_the_relaxed_bare_face": "each element's outermost atom lies at a depth of 0.0 Å for P, 0.6 Å for Ga and 2.1 Å for As", "note": "The lattice lengths are the unstrained crystal's, and the bare levels the strained film's.", "hse06_gap_eV": 1.76, "r2scan_rvv10_gap_without_spin_orbit_coupling_eV": 1.45, "spin_orbit_coupling_included": true, "bare_ionisation_energy_eV": 5.36, "bare_electron_affinity_eV": 3.6}, "fit": "6 cells of Ga₂AsP(100) on 2 of ThCl₄(100), with [010] along [001], in 127.3 Å² and 244 atoms; the film is strained by +1.9% and −4.3% in the plane and +0.1% along its normal", "values": {"valence_offset_eV": 3.01, "conduction_offset_eV": -0.3, "work_of_separation_J_per_m2": 0.35, "shortest_distance_across_A": 2.37, "interface_dipole_eV": -0.7, "alignment": "straddling (type I), with the lower conduction edge in Ga₂AsP and the higher valence edge in Ga₂AsP"}, "standard_errors": {}, "definitions": {"valence_offset_eV": "The film's valence edge less the substrate's.", "conduction_offset_eV": "The film's conduction edge less the substrate's.", "work_of_separation_J_per_m2": "The energy to part the interface into two relaxed slabs, with the film still strained.", "shortest_distance_across_A": "The shortest distance between an atom of the substrate and one of the film.", "interface_dipole_eV": "How far joining raises the film's levels against the substrate's, from where a common vacuum level puts them."}, "search": ["the learned potential PET-MAD, with D3's dispersion, relaxed 32 placings of 2 pairs of endings, and has a work of separation of 0.35 J/m² for this one", "ThCl₄ ends, before relaxing and in one cell of its face, in Cl₂, Th₂Cl₄ at 2.7 Å", "Ga₂AsP ends, before relaxing and in one cell of its face, in GaP, GaAs at 2.0 Å", "Ga₂AsP's indices are on its ordered cell's axes, and its (100) is the (110) face of its parent zincblende"], "other_endings": ["in the same DFT with Ga₂AsP ending in GaAs, GaP at 2.0 Å, which ranks 0.05 J/m² behind: valence offset +3.00 eV, conduction offset −0.32 eV, dipole −0.72 eV and work of separation 0.30 J/m², with a bare ionisation energy of 5.36 eV for Ga₂AsP and Ga–Cl nearest across (its joined cell's furthest atom, of Cl, moved 2.90 Å; less sure, for a rearranged joined cell)"], "bonding": "shortest distance across 2.37 Å (Ga–Cl, the film's atom first); contacts within 1.17 times their covalent radii and 0.7 Å of both atoms' shortest: Ga–Cl 3.1 per nm² at 2.37–2.60 Å, P–Th 3.1 per nm² at 3.24–3.48 Å", "structure": {"cell_A": [[7.486, 0.0, 0.0], [0.0, 17.007, 0.0], [0.0, 0.0, 57.6]], "symbols": "Cl Cl Th Th Cl Cl Cl Cl Cl Cl Cl Cl Th Th Cl Cl Cl Cl Cl Cl Cl Cl Th Th Cl Cl Cl Cl Cl Cl Cl Cl Th Th Cl Cl Cl Cl Cl Cl Cl Cl Th Th Cl Cl Cl Cl Cl Cl Cl Cl Th Th Cl Cl Cl Cl Cl Cl Cl Cl Th Th Cl Cl Cl Cl Cl Cl Cl Cl Th Th Cl Cl Cl Cl Cl Cl Cl Cl Th Th Cl Cl Cl Cl Cl Cl Cl Cl Th Th Cl Cl Cl Cl Cl Cl Ga As Ga P Ga As Ga P Ga As Ga P Ga As Ga P Ga As Ga P Ga As Ga P Ga As Ga P Ga As Ga P Ga As Ga P Ga As Ga P Ga As Ga P Ga As Ga P Ga As Ga P Ga As Ga P Ga As Ga P Ga As Ga P Ga As Ga P Ga As Ga P Ga As Ga P Ga As Ga P Ga As Ga P Ga As Ga P Ga As Ga P Ga As Ga P Ga As Ga P Ga As Ga P Ga As Ga P Ga As Ga P Ga As Ga P Ga As Ga P Ga As Ga P Ga As Ga P Ga As Ga P Ga As Ga P Ga As Ga P Ga As Ga P", "substrate_atoms": 100, "positions_from_the_learned_potential_A": [[0.13, 0.02, 6.57], [5.44, 4.25, 6.58], [5.81, 4.25, 9.1], [7.29, 0.0, 9.1], [4.98, 6.89, 9.04], [0.63, 5.87, 9.02], [4.98, 1.62, 9.05], [0.64, 2.64, 9.03], [3.26, 4.26, 10.51], [2.35, 17.01, 10.51], [6.23, 4.26, 11.79], [6.88, 0.01, 11.79], [1.87, 0.0, 13.24], [3.74, 4.25, 13.24], [1.3, 2.66, 13.24], [4.32, 1.59, 13.24], [1.3, 5.84, 13.24], [4.32, 6.92, 13.24], [6.91, 0.0, 14.83], [6.19, 4.25, 14.83], [2.44, 0.0, 15.91], [3.17, 4.25, 15.91], [5.61, 4.25, 17.5], [0.0, 0.0, 17.5], [5.04, 6.92, 17.5], [0.57, 5.84, 17.5], [5.04, 1.59, 17.5], [0.57, 2.66, 17.5], [3.17, 4.25, 19.08], [2.44, 0.0, 19.08], [6.19, 4.25, 20.16], [6.91, 0.0, 20.16], [1.87, 0.0, 21.75], [3.74, 4.25, 21.75], [1.3, 2.66, 21.75], [4.32, 1.59, 21.75], [1.3, 5.84, 21.75], [4.32, 6.92, 21.75], [6.77, 16.97, 23.13], [6.19, 4.15, 23.24], [2.2, 17.0, 24.51], [3.25, 4.14, 24.44], [5.74, 4.33, 25.89], [7.09, 0.05, 25.7], [5.1, 6.99, 25.39], [0.73, 5.92, 25.09], [4.85, 1.66, 25.85], [0.51, 2.66, 25.84], [3.64, 5.25, 27.49], [7.1, 5.8, 27.89], [0.13, 8.53, 6.57], [5.44, 12.76, 6.58], [5.81, 12.76, 9.1], [7.29, 8.51, 9.1], [4.98, 15.39, 9.04], [0.63, 14.37, 9.02], [4.98, 10.12, 9.05], [0.64, 11.14, 9.03], [3.26, 12.76, 10.51], [2.35, 8.5, 10.51], [6.23, 12.76, 11.79], [6.88, 8.51, 11.79], [1.87, 8.5, 13.24], [3.74, 12.76, 13.24], [1.3, 11.17, 13.24], [4.32, 10.09, 13.24], [1.3, 14.34, 13.24], [4.32, 15.42, 13.24], [6.91, 8.5, 14.83], [6.19, 12.76, 14.83], [2.44, 8.5, 15.91], [3.17, 12.76, 15.91], [5.61, 12.76, 17.5], [0.0, 8.5, 17.5], [5.04, 15.42, 17.5], [0.57, 14.34, 17.5], [5.04, 10.09, 17.5], [0.57, 11.17, 17.5], [3.17, 12.76, 19.08], [2.44, 8.5, 19.08], [6.19, 12.76, 20.16], [6.91, 8.5, 20.16], [1.87, 8.5, 21.75], [3.74, 12.76, 21.75], [1.3, 11.17, 21.75], [4.32, 10.09, 21.75], [1.3, 14.34, 21.75], [4.32, 15.42, 21.75], [7.06, 8.46, 23.25], [6.17, 12.88, 23.36], [2.28, 9.01, 24.78], [3.15, 12.73, 24.52], [5.6, 12.77, 26.03], [7.44, 8.28, 26.08], [4.77, 15.44, 26.01], [0.4, 14.35, 25.85], [5.44, 10.12, 25.32], [0.29, 11.16, 27.21], [3.74, 11.58, 27.65], [1.04, 0.01, 27.92], [5.84, 6.84, 50.27], [3.97, 11.27, 51.03], [3.98, 10.01, 48.91], [5.85, 8.6, 48.75], [5.85, 7.24, 46.8], [3.98, 11.4, 46.87], [3.98, 10.01, 44.88], [5.85, 8.6, 44.88], [5.85, 7.26, 42.92], [3.98, 11.43, 42.92], [3.98, 10.01, 40.96], [5.85, 8.6, 40.96], [5.85, 7.26, 39.0], [3.98, 11.43, 39.0], [3.98, 10.01, 37.05], [5.85, 8.6, 37.04], [5.85, 7.26, 35.09], [3.98, 11.43, 35.09], [4.0, 9.97, 33.14], [5.86, 8.57, 33.1], [5.86, 7.32, 31.01], [3.98, 11.37, 31.18], [3.92, 9.84, 29.28], [5.87, 8.63, 28.98], [5.84, 1.17, 50.27], [3.97, 5.6, 51.03], [3.98, 4.34, 48.91], [5.85, 2.93, 48.75], [5.85, 1.57, 46.8], [3.98, 5.73, 46.87], [3.98, 4.34, 44.88], [5.85, 2.93, 44.88], [5.85, 1.59, 42.92], [3.98, 5.77, 42.92], [3.98, 4.34, 40.96], [5.85, 2.93, 40.96], [5.85, 1.59, 39.0], [3.98, 5.77, 39.0], [3.98, 4.34, 37.05], [5.85, 2.93, 37.04], [5.85, 1.59, 35.09], [3.98, 5.77, 35.09], [3.99, 4.37, 33.1], [5.84, 2.92, 33.1], [5.84, 1.57, 31.09], [4.0, 5.82, 31.14], [3.98, 4.08, 29.48], [5.88, 2.81, 29.09], [5.84, 12.51, 50.27], [3.97, 16.94, 51.03], [3.98, 15.68, 48.91], [5.85, 14.27, 48.75], [5.85, 12.91, 46.8], [3.98, 0.06, 46.87], [3.98, 15.68, 44.88], [5.85, 14.27, 44.88], [5.85, 12.93, 42.92], [3.98, 0.1, 42.92], [3.98, 15.68, 40.96], [5.85, 14.27, 40.96], [5.85, 12.93, 39.0], [3.98, 0.1, 39.0], [3.98, 15.68, 37.05], [5.85, 14.27, 37.04], [5.85, 12.93, 35.09], [3.98, 0.1, 35.09], [3.99, 15.67, 33.13], [5.83, 14.23, 33.11], [5.83, 12.9, 31.1], [3.95, 0.09, 31.15], [3.94, 15.27, 29.6], [5.88, 14.15, 29.06], [2.1, 6.84, 50.27], [0.23, 11.27, 51.03], [0.24, 10.01, 48.91], [2.11, 8.6, 48.75], [2.11, 7.24, 46.8], [0.24, 11.4, 46.87], [0.24, 10.01, 44.88], [2.11, 8.6, 44.88], [2.11, 7.26, 42.92], [0.24, 11.43, 42.92], [0.24, 10.01, 40.96], [2.11, 8.6, 40.96], [2.11, 7.26, 39.0], [0.24, 11.43, 39.0], [0.24, 10.01, 37.05], [2.11, 8.6, 37.04], [2.11, 7.26, 35.09], [0.24, 11.43, 35.09], [0.24, 9.97, 33.15], [2.12, 8.58, 33.09], [2.1, 7.29, 31.03], [0.26, 11.48, 31.24], [0.24, 9.89, 29.47], [2.02, 8.52, 28.95], [2.1, 1.17, 50.27], [0.23, 5.6, 51.03], [0.24, 4.34, 48.91], [2.11, 2.93, 48.75], [2.11, 1.57, 46.8], [0.24, 5.73, 46.87], [0.24, 4.34, 44.88], [2.11, 2.93, 44.88], [2.11, 1.59, 42.92], [0.24, 5.77, 42.92], [0.24, 4.34, 40.96], [2.11, 2.93, 40.96], [2.11, 1.59, 39.0], [0.24, 5.77, 39.0], [0.24, 4.34, 37.05], [2.11, 2.93, 37.04], [2.11, 1.59, 35.09], [0.24, 5.77, 35.09], [0.24, 4.33, 33.15], [2.12, 2.93, 33.15], [2.07, 1.6, 31.18], [0.24, 5.8, 31.24], [0.27, 4.04, 29.61], [2.13, 2.77, 29.2], [2.1, 12.51, 50.27], [0.23, 16.94, 51.03], [0.24, 15.68, 48.91], [2.11, 14.27, 48.75], [2.11, 12.91, 46.8], [0.24, 0.06, 46.87], [0.24, 15.68, 44.88], [2.11, 14.27, 44.88], [2.11, 12.93, 42.92], [0.24, 0.1, 42.92], [0.24, 15.68, 40.96], [2.11, 14.27, 40.96], [2.11, 12.93, 39.0], [0.24, 0.1, 39.0], [0.24, 15.68, 37.05], [2.11, 14.27, 37.04], [2.11, 12.93, 35.09], [0.24, 0.1, 35.09], [0.22, 15.63, 33.18], [2.11, 14.26, 33.17], [2.16, 12.92, 31.21], [0.21, 0.07, 31.28], [0.31, 15.4, 29.57], [2.09, 14.03, 29.16]], "relaxed_positions_A": [[0.13, 0.02, 6.57], [5.44, 4.25, 6.58], [5.81, 4.25, 9.1], [7.29, 0.0, 9.1], [4.98, 6.89, 9.04], [0.63, 5.87, 9.02], [4.98, 1.62, 9.05], [0.64, 2.64, 9.03], [3.26, 4.26, 10.51], [2.35, 17.01, 10.51], [6.23, 4.26, 11.79], [6.88, 0.01, 11.79], [1.87, 0.0, 13.24], [3.74, 4.25, 13.24], [1.3, 2.66, 13.24], [4.32, 1.59, 13.24], [1.3, 5.84, 13.24], [4.32, 6.92, 13.24], [6.91, 0.0, 14.83], [6.19, 4.25, 14.83], [2.44, 0.0, 15.91], [3.17, 4.25, 15.91], [5.61, 4.25, 17.5], [0.0, 0.0, 17.5], [5.04, 6.92, 17.5], [0.57, 5.84, 17.5], [5.04, 1.59, 17.5], [0.57, 2.66, 17.5], [3.17, 4.25, 19.08], [2.44, 0.0, 19.08], [6.19, 4.25, 20.16], [6.91, 0.0, 20.16], [1.87, 0.0, 21.75], [3.74, 4.25, 21.75], [1.3, 2.66, 21.75], [4.32, 1.59, 21.75], [1.3, 5.84, 21.75], [4.32, 6.92, 21.75], [6.79, 16.97, 23.12], [6.16, 4.13, 23.25], [2.21, 17.01, 24.47], [3.23, 4.16, 24.4], [5.73, 4.35, 25.94], [7.08, 0.05, 25.73], [5.11, 6.99, 25.35], [0.7, 5.91, 25.07], [4.83, 1.67, 25.8], [0.5, 2.65, 25.82], [3.62, 5.27, 27.46], [7.1, 5.84, 27.86], [0.13, 8.53, 6.57], [5.44, 12.76, 6.58], [5.81, 12.76, 9.1], [7.29, 8.51, 9.1], [4.98, 15.39, 9.04], [0.63, 14.37, 9.02], [4.98, 10.12, 9.05], [0.64, 11.14, 9.03], [3.26, 12.76, 10.51], [2.35, 8.5, 10.51], [6.23, 12.76, 11.79], [6.88, 8.51, 11.79], [1.87, 8.5, 13.24], [3.74, 12.76, 13.24], [1.3, 11.17, 13.24], [4.32, 10.09, 13.24], [1.3, 14.34, 13.24], [4.32, 15.42, 13.24], [6.91, 8.5, 14.83], [6.19, 12.76, 14.83], [2.44, 8.5, 15.91], [3.17, 12.76, 15.91], [5.61, 12.76, 17.5], [0.0, 8.5, 17.5], [5.04, 15.42, 17.5], [0.57, 14.34, 17.5], [5.04, 10.09, 17.5], [0.57, 11.17, 17.5], [3.17, 12.76, 19.08], [2.44, 8.5, 19.08], [6.19, 12.76, 20.16], [6.91, 8.5, 20.16], [1.87, 8.5, 21.75], [3.74, 12.76, 21.75], [1.3, 11.17, 21.75], [4.32, 10.09, 21.75], [1.3, 14.34, 21.75], [4.32, 15.42, 21.75], [7.08, 8.43, 23.24], [6.14, 12.89, 23.37], [2.3, 8.96, 24.73], [3.15, 12.72, 24.48], [5.62, 12.75, 26.08], [7.45, 8.27, 26.11], [4.77, 15.42, 25.98], [0.4, 14.37, 25.81], [5.49, 10.12, 25.28], [0.3, 11.18, 27.19], [3.73, 11.56, 27.6], [1.09, 0.0, 27.86], [5.84, 6.83, 50.24], [3.97, 11.26, 51.01], [3.97, 10.0, 48.88], [5.84, 8.59, 48.72], [5.85, 7.23, 46.78], [3.97, 11.39, 46.84], [3.97, 10.0, 44.85], [5.84, 8.59, 44.85], [5.84, 7.25, 42.89], [3.97, 11.42, 42.89], [3.97, 10.0, 40.93], [5.84, 8.59, 40.93], [5.84, 7.25, 38.97], [3.97, 11.42, 38.98], [3.97, 10.0, 37.02], [5.84, 8.59, 37.02], [5.84, 7.25, 35.06], [3.97, 11.42, 35.06], [3.99, 9.96, 33.13], [5.85, 8.56, 33.06], [5.86, 7.31, 31.0], [3.97, 11.36, 31.16], [3.9, 9.83, 29.27], [5.86, 8.62, 28.95], [5.84, 1.16, 50.24], [3.97, 5.59, 51.01], [3.97, 4.33, 48.88], [5.84, 2.92, 48.72], [5.85, 1.56, 46.78], [3.97, 5.72, 46.84], [3.97, 4.33, 44.85], [5.84, 2.92, 44.85], [5.84, 1.58, 42.89], [3.97, 5.75, 42.89], [3.97, 4.33, 40.93], [5.84, 2.92, 40.93], [5.84, 1.58, 38.97], [3.97, 5.75, 38.98], [3.97, 4.33, 37.02], [5.84, 2.92, 37.02], [5.84, 1.58, 35.06], [3.97, 5.75, 35.06], [3.97, 4.35, 33.09], [5.83, 2.91, 33.07], [5.83, 1.57, 31.06], [3.99, 5.82, 31.12], [3.96, 4.07, 29.48], [5.88, 2.82, 29.05], [5.84, 12.5, 50.24], [3.97, 16.93, 51.01], [3.97, 15.67, 48.88], [5.84, 14.26, 48.72], [5.85, 12.9, 46.78], [3.97, 0.05, 46.84], [3.97, 15.66, 44.85], [5.84, 14.26, 44.85], [5.84, 12.92, 42.89], [3.97, 0.09, 42.89], [3.97, 15.66, 40.93], [5.84, 14.26, 40.93], [5.84, 12.92, 38.97], [3.97, 0.09, 38.98], [3.97, 15.66, 37.02], [5.84, 14.26, 37.02], [5.84, 12.92, 35.06], [3.97, 0.09, 35.06], [3.98, 15.66, 33.11], [5.82, 14.22, 33.08], [5.82, 12.9, 31.07], [3.95, 0.08, 31.11], [3.92, 15.26, 29.55], [5.87, 14.13, 29.01], [2.09, 6.83, 50.24], [0.22, 11.26, 51.01], [0.23, 10.0, 48.88], [2.1, 8.59, 48.72], [2.1, 7.23, 46.78], [0.23, 11.39, 46.84], [0.23, 10.0, 44.85], [2.1, 8.59, 44.85], [2.1, 7.25, 42.89], [0.23, 11.42, 42.89], [0.23, 10.0, 40.93], [2.1, 8.59, 40.93], [2.1, 7.25, 38.97], [0.23, 11.42, 38.98], [0.23, 10.0, 37.02], [2.1, 8.59, 37.02], [2.1, 7.25, 35.06], [0.23, 11.42, 35.06], [0.23, 9.96, 33.13], [2.11, 8.57, 33.06], [2.09, 7.29, 31.01], [0.25, 11.48, 31.22], [0.23, 9.89, 29.47], [2.0, 8.51, 28.92], [2.09, 1.16, 50.24], [0.22, 5.59, 51.01], [0.23, 4.33, 48.88], [2.1, 2.92, 48.72], [2.1, 1.56, 46.78], [0.23, 5.72, 46.84], [0.23, 4.33, 44.85], [2.1, 2.92, 44.85], [2.1, 1.58, 42.89], [0.23, 5.75, 42.89], [0.23, 4.33, 40.93], [2.1, 2.92, 40.93], [2.1, 1.58, 38.97], [0.23, 5.75, 38.98], [0.23, 4.33, 37.02], [2.1, 2.92, 37.02], [2.1, 1.58, 35.06], [0.23, 5.75, 35.06], [0.22, 4.31, 33.13], [2.11, 2.92, 33.11], [2.06, 1.59, 31.13], [0.23, 5.79, 31.2], [0.28, 4.02, 29.59], [2.12, 2.76, 29.14], [2.09, 12.5, 50.24], [0.22, 16.93, 51.01], [0.23, 15.67, 48.88], [2.1, 14.26, 48.72], [2.1, 12.9, 46.78], [0.23, 0.05, 46.84], [0.23, 15.66, 44.85], [2.1, 14.26, 44.85], [2.1, 12.92, 42.89], [0.23, 0.09, 42.89], [0.23, 15.66, 40.93], [2.1, 14.26, 40.93], [2.1, 12.92, 38.97], [0.23, 0.09, 38.98], [0.23, 15.66, 37.02], [2.1, 14.26, 37.02], [2.1, 12.92, 35.06], [0.23, 0.09, 35.06], [0.21, 15.62, 33.15], [2.11, 14.25, 33.12], [2.16, 12.93, 31.16], [0.2, 0.07, 31.23], [0.31, 15.37, 29.55], [2.08, 14.01, 29.1]], "largest_force_eV_per_A": 0.066}, "notes_on_the_results": {"warnings": ["The joined cell has rearranged, moving an atom of Cl in ThCl₄ by 3.0 Å, and another search could end elsewhere."]}, "run_times": ["structure search with the learned potential PET-MAD and D3 (244 atoms): 773 s on 16 vCPUs (AMD EPYC).", "r²SCAN+rVV10 potentials and edges of a bulk crystal in our DFT code, 2 runs (4 to 10 atoms): 5 to 7 s each on 16 vCPUs (AMD EPYC, Intel Xeon).", "HSE06 band edges of a bulk crystal in our DFT code, 2 runs (4 to 10 atoms): 6 to 11 s each on 16 vCPUs (AMD EPYC).", "r²SCAN+rVV10 relaxation of a slab in our DFT code, 5 runs (100 to 244 atoms): 158 to 2,362 s each on 16 vCPUs (Intel Xeon).", "r²SCAN+rVV10 single point of a slab in our DFT code, 2 runs (244 atoms): 320 to 322 s each on 60 vCPUs (Intel Xeon).", "r²SCAN+rVV10 single point of a slab in our DFT code, 3 runs (100 to 144 atoms): 141 to 376 s each on 16 vCPUs (Intel Xeon)."]}